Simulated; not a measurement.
{"film": "amorphous In–Hf–Zn oxide (In:Hf:Zn = 3:1:2)", "defect": "an oxygen vacancy", "series": "Oxygen vacancies in amorphous In–Hf–Zn oxide (In:Hf:Zn = 3:1:2), from site to site", "method": "Plane-wave PAW DFT in our DFT code, at the one k-point (¼, ¼, ¼) and at the film's own fixed lattice. r²SCAN found the structures, with the middle of a smooth cutoff at 330 eV in the searches and then at 540 eV. HSE06, DD-PBE0 and HISS are single points at those structures, at 510 eV. DD-PBE0 has 1/ε∞ = 0.251 of exact exchange, by the film's calculated ε∞, and HISS is a double range-separated hybrid. An even number of electrons was relaxed without spin, and then tested for a lower magnetic state in r²SCAN, but in the hybrids only at saddles with a narrow gap. \"HSE06, relaxed\" is no single point, but has each structure converged again in HSE06. At each charge DFT relaxed starting structures about the site, and for a full shell that stayed there a learned potential proposed more. The lowest form at the site was taken, which needn't be the lowest in the cell. Where hops were searched, it then settled, step by step, into any lower minimum that it reaches with its electrons kept, either over less than 0.2 eV or, if that minimum is no hop away, by a way no higher than its lowest hop. Values are for the settled form unless they say otherwise. A vacancy lies at that O site of the perfect film which is left over when all O are matched to those by the least movement, so it can move while trapped electrons stay on some of the same metals. An ionised one often settles at another site, and its main level then includes that move. Annealing, which wasn't done, would let an ionised one find lower sites and the glass close up further about it, and so raise its levels. Where no other start held two electrons, some moved metals or an O by 1 to 3 Å to make room for them, and how fast such a form arises is unknown. A hop moves an O or H by over 1.5 Å to another site, or changes what an H is bonded to. It keeps any trapped electrons at every minimum and saddle on its way, and in r²SCAN has a barrier back of at least 0.15 eV. Its barrier is r²SCAN's highest saddle over the start, with no zero-point energy or correction for images. Where it has several, those within 0.1 eV of that one were tested too, and some lower ones, as where its prefactor is large. Its rate adds the waiting time over any of them that lengthens the wait by a quarter or more in some method. An untested one may still be the slowest. A rate is along that one way, and counts no time in any minimum but the start. A hop's end may fall further. A single hop may be undone, so these aren't the activation energies of diffusion. Climbing-image nudged elastic bands (NEBs) ran towards the likeliest neighbouring minima. A saddle was sought at each hump, and any that converged was relaxed down both sides, until saddles, or NEBs with no hump, joined the two ends, or a few rounds had run. The lowest hops found are given, with each sort of end in turn. Rates are from harmonic transition-state theory with quantum modes and no thermal expansion, times Skodje and Truhlar's tunnelling factor for a parabolic barrier. A prefactor is one saddle's rate divided by exp(−barrier/kT), so it includes the zero-point energy, which the barrier leaves out. Every method's rate has r²SCAN's prefactor, in which any other mode within 15 cm⁻¹ of zero counts as 15. The modes are the whole cell's, at the lower cutoff. Structures and charges are r²SCAN's. A metal counts as bonded to O and to H within 2.65 and 2.45 Å for In, 2.75 and 2.45 Å for Hf and 2.5 and 2.25 Å for Zn. A bond to O is broken or made if it passes that by 0.15 Å on both sides. Coordinates are in Å from the O, the vacant site, the H or the middle of two H.", "film's_making": "The film is modelled by 6 cubic and periodic cells of 145 atoms, with no surface and no hydrogen of their own. They're fully oxidised (In at +3, Hf at +4, Zn at +2), so no cation dopes them, and they have no carriers. A learned potential cooled each from a melt, at 30 K/ps from 1,900 to 700 K, at no pressure. Its cations began mixed at random, and cells so small can't show whether they would separate. 1 more of this film's cells was dropped for beginning to crystallise. r²SCAN relaxed the cells to zero pressure, though a cube keeps a shear stress, mostly of 1 to 2 GPa, and aged them: it put a vacancy (neutral, and +2) or a proton at each O, or a hydride beside each metal atom, relaxed, undid that and relaxed again, and kept forms that were over 0.04 eV lower with no O–O or metal–metal bond. A wider search can still find lower ones. A sputtered or ALD film isn't made so, and its structure may differ.", "known_errors": "A random sample of defects was repeated, across some tens of amorphous oxides of In or Sn with various other cations. At the same structures, 55 r²SCAN barriers differed in VASP by 0.04 eV (root mean square; 5% of their mean). Against the RPA at the same structures, 227 barriers differed by 14% of their mean in r²SCAN, 8% in HSE06, 7% in DD-PBE0 and 18% in HISS (root mean squares). On average r²SCAN's were 7% lower, and HISS's 7% higher. The following tests are of the same methods in amorphous In–Ga–Zn oxides, and not in this film. At 34 sites r²SCAN's search was repeated with twice the effort and another seed. Of their 50 lowest barriers, 37 stayed within 0.05 eV. The rest moved by a median of 24%, and three several-fold, mostly as the defect began in another form. At the full cutoff and with opposite finite differences, 12 hops' r²SCAN prefactors moved by 0.08 of a decade (root mean square; 20%), but the harmonic approximation itself wasn't tested. Converged again in cells eight times as large, in r²SCAN at the lower cutoff, 61 barriers moved by 0.10 eV (root mean square; 12% of their mean), and most where the defect rearranges the film widely. Nine more had saddles whose filled level lay over r²SCAN's conduction edge or within 0.3 eV of it, and at least four of those ionised. Even with their electrons kept at the defect, the nine fell by 25% on average (17% in HSE06 at those structures), and two by over 75%. ", "lab_check": "Nothing that this method gives for defects in this film has been checked against measurements. Against six measured amorphous oxides with Sn or Mg, HSE06's gaps were on average 31% too narrow, and HISS's and DD-PBE0's 12 and 15% off (root mean squares). What follows is of the same method in oxides of In, Ga and Zn alone. We found no measured barrier or rate that is known to be this defect's, so these values are unchecked. Models of films' anneals and transistors' drift that were built on like calculations have missed their tests against measurements.", "cell": {"atoms": "In30 Hf10 Zn20 O85", "side_Å": 12.2, "film's_density_g/cm³": 7.16}, "site": "cell 1, site 124 (In2Hf), an O that was chosen at random, apart from its cell's others", "charges": [{"charge": "+2", "start": {"vacant_O_site_in_the_perfect_film": {"its_metals_(and_how_many_O_each_has)": "In at 2.06 Å (6 O), Hf at 2.09 Å (6 O), In at 2.13 Å (5 O)", "Bader_charge_e": -1.31, "electron's_potential_energy_over_the_mean_at_O_eV": 0.14}}, "search": "29 relaxations at neighbouring places, 69 NEBs and 65 saddles", "hops": [{"hop": "the vacancy moves", "saddles_on_the_way": 2, "film's_change": {"furthest_move": "O by 2.01 Å", "move_over_0.5_Å": "3 O and 1 In", "bonds_broken": "1 In–O and 2 Zn–O", "bonds_made": "2 In–O, 1 Hf–O and 1 Zn–O"}, "saddle": {"its_unstable_mode_moves_most": "O", "moving_O's_metals": "In at 2.03 Å (5 O), In at 2.04 Å (4 O), In at 2.24 Å (6 O)", "atoms_within_3.5_Å_of_the_moving_O_xyz": "O 0.00 0.00 0.00; In 0.75 1.74 -0.75; In 0.39 -0.52 1.93; In -1.46 -0.99 -1.38; O -1.58 -2.10 0.46; O -2.71 0.61 -0.69; O 2.39 1.57 0.62; O -1.21 2.54 -1.13; O 1.13 1.22 -2.71; Zn 1.85 -1.74 -1.95; O 0.01 -2.16 -2.49; Hf -2.46 2.19 0.57; O -1.36 -0.56 3.00; O 0.92 -2.54 2.02; Zn -2.76 -0.96 1.77", "imaginary_wavenumber_cm⁻¹": 69}, "end": {"metals_about_the_emptied_site": "In2HfZn"}, "end_over_the_start_eV": {"r²SCAN": -0.29, "HSE06": -0.25, "DD-PBE0": -0.25, "HISS": -0.23, "HSE06, relaxed": -0.25}, "barrier_eV": {"r²SCAN": 0.22, "HSE06": 0.18, "DD-PBE0": 0.18, "HISS": 0.14, "HSE06, relaxed": 0.19}, "barrier's_range_across_methods": {"eV": 0.07, "percent_of_their_mean": 41}, "zero-point_change_eV": 0.02, "rates": {"100 °C": {"prefactor_THz": 1.6, "log10_of_the_rate_per_second": {"r²SCAN": 9.3, "HSE06": 9.7, "DD-PBE0": 9.7, "HISS": 10.3, "HSE06, relaxed": 9.6}, "range_in_decades": 1.0}, "250 °C": {"prefactor_THz": 1.8, "log10_of_the_rate_per_second": {"r²SCAN": 10.2, "HSE06": 10.5, "DD-PBE0": 10.5, "HISS": 10.9, "HSE06, relaxed": 10.4}, "range_in_decades": 0.7}, "400 °C": {"prefactor_THz": 1.9, "log10_of_the_rate_per_second": {"r²SCAN": 10.7, "HSE06": 10.9, "DD-PBE0": 10.9, "HISS": 11.2, "HSE06, relaxed": 10.9}, "range_in_decades": 0.6}}}, {"hop": "the vacancy moves", "saddles_on_the_way": 4, "film's_change": {"furthest_move": "O by 2.52 Å", "move_over_0.5_Å": "6 O, 3 In and 1 Zn", "bonds_broken": "5 In–O and 2 Zn–O", "bonds_made": "8 In–O, 1 Hf–O and 2 Zn–O"}, "saddle": {"its_unstable_mode_moves_most": "O", "moving_O's_metals": "Hf at 1.99 Å (6 O), In at 2.15 Å (6 O), Zn at 2.18 Å (5 O)", "atoms_within_3.5_Å_of_the_moving_O_xyz": "O 0.00 0.00 0.00; Hf -0.49 1.83 0.61; In 0.36 -1.50 -1.50; Zn -0.70 -1.32 1.59; O -1.94 0.30 1.48; O 0.63 2.10 -1.18; In -2.64 -0.18 -0.54; O 0.50 -2.64 0.32; O 2.61 -0.91 -0.25; O -1.70 -2.05 -1.10; In 2.55 1.13 -0.82; O 0.65 -1.00 2.92; In 2.38 -1.04 1.82; O -2.29 2.36 -0.12; O 0.02 -0.39 -3.33; O -0.14 2.05 2.76", "imaginary_wavenumber_cm⁻¹": 111}, "end": {"metals_about_the_emptied_site": "InZn3"}, "end_over_the_start_eV": {"r²SCAN": -0.93, "HSE06": -0.88, "DD-PBE0": -0.89, "HISS": -0.98}, "barrier_eV": {"r²SCAN": 0.43, "HSE06": 0.54, "DD-PBE0": 0.54, "HISS": 0.56, "HSE06, relaxed": 0.55}, "barrier's_range_across_methods": {"eV": 0.13, "percent_of_their_mean": 24}, "zero-point_change_eV": -0.03, "rates": {"100 °C": {"prefactor_THz": 7.3, "log10_of_the_rate_per_second": {"r²SCAN": 7.1, "HSE06": 5.6, "DD-PBE0": 5.6, "HISS": 5.4, "HSE06, relaxed": 5.4}, "range_in_decades": 1.7}, "250 °C": {"prefactor_THz": 6.8, "log10_of_the_rate_per_second": {"r²SCAN": 8.7, "HSE06": 7.6, "DD-PBE0": 7.7, "HISS": 7.5, "HSE06, relaxed": 7.5}, "range_in_decades": 1.2}, "400 °C": {"prefactor_THz": 6.7, "log10_of_the_rate_per_second": {"r²SCAN": 9.6, "HSE06": 8.8, "DD-PBE0": 8.8, "HISS": 8.7, "HSE06, relaxed": 8.7}, "range_in_decades": 0.9}}, "notes": ["At the end, relaxing in HSE06 led to another structure, with a move of 1.2 Å, so that has no value."]}, {"hop": "the vacancy moves", "saddles_on_the_way": 7, "at_the_highest": "a rearrangement on the way", "film's_change": {"furthest_move": "O by 2.49 Å", "move_over_0.5_Å": "10 O, 3 In and 3 Zn", "bonds_broken": "9 In–O, 2 Hf–O and 6 Zn–O", "bonds_made": "9 In–O, 1 Hf–O and 5 Zn–O"}, "saddle": {"its_unstable_mode_moves_most": "Zn", "moving_O's_metals": "Zn at 2.03 Å (5 O), In at 2.06 Å (6 O), Hf at 2.34 Å (6 O), Zn at 2.40 Å (4 O)", "atoms_within_3.5_Å_of_the_moving_O_xyz": "O 0.00 0.00 0.00; Zn 0.91 -1.72 -0.59; In -2.03 0.05 0.35; Hf 1.10 1.42 -1.50; Zn 1.05 0.66 2.05; O 1.57 1.79 0.57; O 0.91 -0.43 -2.41; O 2.43 -1.37 0.62; O -1.90 2.26 0.35; O -0.61 2.17 -2.08; O -2.47 -1.04 -1.60; Zn -0.07 2.93 1.09; O -0.45 -3.18 -0.46; In -1.01 -0.85 -3.05; O -2.59 -1.95 1.07", "imaginary_wavenumber_cm⁻¹": 81}, "end": {"metals_about_the_emptied_site": "In2HfZn"}, "end_over_the_start_eV": {"r²SCAN": -1.31, "HSE06": -1.38, "DD-PBE0": -1.38, "HISS": -1.64, "HSE06, relaxed": -1.38}, "barrier_eV": {"r²SCAN": 0.62, "HSE06": 0.72, "DD-PBE0": 0.71, "HISS": 0.71, "HSE06, relaxed": 0.73}, "barrier's_range_across_methods": {"eV": 0.11, "percent_of_their_mean": 15}, "zero-point_change_eV": 0.0, "other_saddles_that_slow_it": [{"over_r²SCAN's_highest_eV": {"r²SCAN": -0.02, "HSE06": -0.01, "DD-PBE0": 0.0, "HISS": -0.02}, "imaginary_wavenumber_cm⁻¹": 27, "zero-point_change_eV": -0.01, "prefactor_THz": {"100 °C": 3.0, "250 °C": 3.0, "400 °C": 3.0}}], "rates": {"100 °C": {"prefactor_THz": 0.99, "log10_of_the_rate_per_second": {"r²SCAN": 3.5, "HSE06": 2.2, "DD-PBE0": 2.3, "HISS": 2.4, "HSE06, relaxed": 2.0}, "range_in_decades": 1.5}, "250 °C": {"prefactor_THz": 0.99, "log10_of_the_rate_per_second": {"r²SCAN": 5.9, "HSE06": 5.0, "DD-PBE0": 5.0, "HISS": 5.1, "HSE06, relaxed": 4.9}, "range_in_decades": 1.1}, "400 °C": {"prefactor_THz": 0.99, "log10_of_the_rate_per_second": {"r²SCAN": 7.2, "HSE06": 6.5, "DD-PBE0": 6.5, "HISS": 6.6, "HSE06, relaxed": 6.4}, "range_in_decades": 0.8}}, "notes": ["Its rates count the other saddle given too, while the barrier and the prefactor beside them are those of r²SCAN's highest alone. A height over it is from single points at both saddles, as the search left them, with spin tested only at a narrow gap. Relaxed HSE06 takes HSE06's."]}]}, {"charge": "0", "start": {"vacant_O_site_in_the_perfect_film": {"its_metals_(and_how_many_O_each_has)": "In at 2.06 Å (6 O), Hf at 2.09 Å (6 O), In at 2.13 Å (5 O)", "Bader_charge_e": -1.31, "electron's_potential_energy_over_the_mean_at_O_eV": 0.14}, "trapped_electrons": {"of_the_highest_filled_level": "In with 5 O has 25% (and gains 0.82 e), In with 4 O has 12% (and gains 0.33 e)", "closest_of_those_metals": "In–In at 2.99 Å, against 3.28 in the perfect film"}}, "search": "13 relaxations at neighbouring places, 15 NEBs and 13 saddles", "ionising": "It can give electrons to the conduction band. In r²SCAN the lowest such way found has its top 0.81 eV over the start. That is only an upper bound, and has no rate, since the band lies well over its true edge at this k-point. That way is lower than any hop that was found at this charge, so in r²SCAN it would probably ionise first.", "hops": [{"hop": "the vacancy moves", "saddles_on_the_way": 1, "film's_change": {"furthest_move": "O by 2.74 Å", "move_over_0.5_Å": "3 O and 1 Zn", "bonds_broken": "3 In–O and 1 Zn–O", "bonds_made": "2 In–O, 1 Hf–O and 1 Zn–O"}, "saddle": {"its_unstable_mode_moves_most": "O", "moving_O's_metals": "Zn at 1.92 Å (4 O), Hf at 1.95 Å (5 O), In at 2.55 Å (4 O)", "atoms_within_3.5_Å_of_the_moving_O_xyz": "O 0.00 0.00 0.00; Zn -0.67 -1.05 1.47; Hf -0.01 1.94 -0.15; In -2.02 -0.18 -1.54; O 1.04 -1.23 2.35; O 1.03 1.91 -1.88; O 0.18 2.07 2.03; In 2.61 -1.10 1.10; O 1.11 -2.84 -0.82; O -1.37 -2.29 -1.77; O -1.60 -0.05 2.85; O -1.74 2.88 -0.50; O 3.18 -0.93 -0.85; O -1.68 -2.74 1.24", "imaginary_wavenumber_cm⁻¹": 179}, "end": {"trapped_electrons": {"of_the_highest_filled_level": "In with 3 O has 29% (and gains 1.00 e), Zn with 3 O has 9% (and gains 0.21 e)", "closest_of_those_metals": "In–Zn at 2.97 Å, against 3.34 in the perfect film"}, "metals_about_the_emptied_site": "InHfZn"}, "end_over_the_start_eV": {"r²SCAN": -0.19, "HSE06": -0.27, "DD-PBE0": -0.27, "HISS": -0.36, "HSE06, relaxed": -0.28}, "barrier_eV": {"r²SCAN": 1.0, "HSE06": 1.09, "DD-PBE0": 1.14, "HISS": 1.33, "HSE06, relaxed": 1.11}, "barrier's_range_across_methods": {"eV": 0.33, "percent_of_their_mean": 30}, "zero-point_change_eV": -0.01, "rates": {"100 °C": {"prefactor_THz": 2.7, "log10_of_the_rate_per_second": {"DD-PBE0": -2.9, "HISS": -5.5}, "range_in_decades": 2.6}, "250 °C": {"prefactor_THz": 2.7, "log10_of_the_rate_per_second": {"DD-PBE0": 1.5, "HISS": -0.4}, "range_in_decades": 1.9}, "400 °C": {"prefactor_THz": 2.6, "log10_of_the_rate_per_second": {"DD-PBE0": 3.9, "HISS": 2.5}, "range_in_decades": 1.5}}, "notes": ["At the saddle, in r²SCAN, HSE06 and relaxed HSE06, the highest filled level lies over the conduction edge or within 0.3 eV of it, so in a larger cell the band may take its electrons."]}], "notes": ["The search went on past any minimum in which its electrons stayed on the same two metals, or in the same lone pair of a Sn, Sb or Ge, and counted that as its own site."]}], "note_on_the_runs": "A run of rough relaxations has up to four, with the time of all and the steps of the longest.", "run_times": ["rough r²SCAN relaxations of a search, in our DFT code, 13 runs (144 atoms): 425 to 891 s each on 4 vCPUs (AMD EPYC, AMD EPYC 9755, Intel Xeon).", "rough r²SCAN bands, with their saddles and descents, in our DFT code, 84 runs (144 atoms): 192 to 5,278 s each on 4 vCPUs (AMD EPYC, AMD EPYC 9755, Intel Xeon).", "r²SCAN saddle search and single point, in our DFT code, 5 runs (144 atoms): 255 to 661 s each on 8 vCPUs (AMD EPYC, Intel Xeon).", "single points in HSE06, DD-PBE0, HISS, with the search for lower states, in our DFT code, 8 runs (144 atoms): 40 to 137 s each on one H100.", "HSE06 saddle search and single point, in our DFT code, 4 runs (144 atoms): 27 to 50 s each on one H100.", "r²SCAN relaxation and single point, in our DFT code, 4 runs (144 atoms): 196 to 325 s each on 8 vCPUs (AMD EPYC, Intel Xeon).", "HSE06 relaxation and single point, in our DFT code, 4 runs (144 atoms): 23 to 31 s each on one H100.", "the whole cell's rough r²SCAN force constants, by finite differences, in our DFT code, 9 runs (144 atoms): 127 to 195 s each on one H100.", "single points in r²SCAN, HSE06, DD-PBE0, HISS, with the search for lower states, in our DFT code, 5 runs (144 atoms): 50 to 88 s each on one H100."]}